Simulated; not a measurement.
{"reaction": "GaH(C2H5)2 + AlH3 → GaH2(C2H5) + AlH2(C2H5)", "what": "Exchange of ligands in the gas: C2H5 on Ga changes places with H on the Al of AlH3.", "about": "One reaction of two uncharged molecules in the gas. The first is a precursor for atomic layer or chemical vapour deposition, a fragment of one or the product of its earlier exchanges, and the other a co-reactant, etchant, by-product or radical that it may meet. Such reactions run where doses overlap, and are only analogues of those on a surface. The reaction was listed by rule, so the same pair may react faster in another way, and its molecules may never have been made. Each is taken as a monomer, though some, such as BH3 and many of Al's, dimerise. Formulas show which atoms are joined, and no multiple bonds.", "method": {"program": "PySCF 2.15.1, in Gaussian basis sets with density fitting. Elements beyond Kr have scalar-relativistic core potentials, and lighter ones no relativity.", "search": "The learned potential OrbMol-v2 searched each molecule's shapes, conformers and spins. It sought the path from random guesses with the bonds half made, and by drawing the free molecules together, and followed each saddle down on both sides. Isomers of one complex are taken to interconvert freely.", "structures": "The lowest few forms of each molecule and the lowest path's saddles were relaxed in ωB97X-D3(BJ), in def2-TZVP with def2-SVP on C and H. So were that path's intermediates, and the reactants' complex and the deepest one where the potential binds them by over 34 kJ/mol, in one whole spin. That functional also gave the harmonic vibrations (by finite differences), the dipoles, the Mayer bond orders and the Hirshfeld charges, whose free atoms are spherical, spin-restricted Hartree–Fock ones.", "energies": "Single points on those structures in def2-TZVPD, with no counterpoise correction. ωB97M-V is the main method, and each molecule has the spin that is lowest in it. Open shells are unrestricted, and so is a singlet saddle, pair's complex or molecule with a partly filled d shell, where ωB97X-D3(BJ) finds that lower. Those states were tested for stability only in that functional, from which the others start. The d⁰ molecules of Cr, Ru and Os were tested too, unless a doubt says otherwise, but are taken as open shells only where all four functionals prefer that by 8 kJ/mol or more, since exact exchange favours it. Other singlet molecules are restricted and untested. r²SCAN has no exact exchange, and usually puts barriers too low. Spin–orbit coupling is left out, but for the levels of free O, OH and halogen atoms, which are from separate first-order PBE0 runs in our DFT code.", "CCSD(T)": "On restricted Hartree–Fock orbitals with a frozen core, in def2-TZVPP, plus MP2's change on going to def2-QZVPP. It isn't extrapolated to a complete basis. Transition metals' outer s and p shells, and the d shells of Ga to Br and In to I, are correlated in these valence bases with no counterpoise correction, which overbinds their saddles and complexes (by up to 26 kJ/mol, or 39%, in a few tests in MP2).", "thermal_terms": "Ideal gases at 1 bar, of rigid rotors with unscaled harmonic vibrations, each in one conformer. The entropy of modes under about 100 cm⁻¹ is damped by Grimme's formula. All the methods share these terms.", "rates": "Transition-state theory from the free reactants over each saddle, with Eckart's tunnelling. That is in series with their meeting, as hard spheres 5 Å across, and with the products' parting, by detailed balance with such a meeting (or for a single product, with its falling apart at kT/h). They're forward rates, in the limit of high pressure, with any complex in a steady state. An error of 10 kJ/mol changes one eightfold at 300 °C. The shared entropies' error can be tenfold too, and isn't in the spread."}, "known_errors": ["Against measurements on small molecules, ωB97M-V missed three of our five marks. Its reaction enthalpies are off by 7 kJ/mol on average (8%) in 27 cases with no transition metal, which passed, and by 20 (24%) in 14 with one, which missed. Its 16 rates of abstraction are off threefold on average, which passed. Its 12 other rates are off twentyfold, and their changes between like cases by 106%, which missed. The worst are its only two of transition metals: Ti(NMe2)4 with NH3 is ten million times too slow, for no known reason, and Fe(CO)4 with H2, which changes spin, 20,000 times too fast. Its 20 activation energies are off by 7 kJ/mol (42%), which missed. In that order CCSD(T), which lacks that Ti case, is off by 6%, 16%, elevenfold, eightfold and 21%. Four more cases have no calculated rate. Nearly all the rates are of silanes and germanes, and none is of Mo, W, Ru, Rh or Ir, nor of an exchange between centres, a silylation, an addition to an oxo or a transfer of O.", "In 47 random cases with a rate, most of them small, a separate search from other random starts gave one over ten times higher in 1 (2%), by 300,000 times, and over ten times lower in 2.", "DFT refines only the potential's lowest saddle for a stage, unless that fails. "], "molecules": {"GaH(C2H5)2": {"spin": "singlet", "reacting_bonds": ["Ga–C 1.97 Å, order 1.01"], "charges_e": ["Ga +0.46"], "dipole_D": 0.68, "symmetry_number": 1}, "AlH3": {"spin": "singlet", "reacting_bonds": ["Al–H 1.59 Å, order 0.95"], "charges_e": ["Al +0.49"], "dipole_D": 0.0, "symmetry_number": 6}, "GaH2(C2H5)": {"spin": "singlet", "reacting_bonds": ["Ga–H 1.57 Å, order 0.95"], "charges_e": ["Ga +0.42"], "dipole_D": 0.78, "symmetry_number": 1}, "AlH2(C2H5)": {"spin": "singlet", "reacting_bonds": ["Al–C 1.95 Å, order 1.03"], "charges_e": ["Al +0.51"], "dipole_D": 0.8, "symmetry_number": 1}}, "reaction_enthalpy_at_298_K_kJ_mol": {"ωB97M-V": -9.3, "PW6B95-D3(BJ)": -9.3, "PBE0-D3(BJ)": -9.5, "r²SCAN-D4": -10.0, "CCSD(T)": -1.9, "range": "8.1 kJ/mol, of values near zero", "signs": "too near zero to tell"}, "of_which_zero_point_kJ_mol": 1.4, "reaction_entropy_at_298_K_J_mol_K": 28.0, "ωB97M-V_reaction_free_energy_at_1_bar_kJ_mol": {"100 °C": -20.1, "200 °C": -23.5, "300 °C": -27.0, "400 °C": -30.6}, "paths": [{"whole_spin": "singlet", "tries": 84, "path": "The lowest found. A lower one may exist.", "stages": [{"no_barrier": "On the potential the free reactants can fall together into the products' complex with no barrier. ωB97X-D3(BJ) single points at 19 places on that approach, from +4 to -135 kJ/mol over those molecules in their lowest spins, show none over 4 kJ/mol, though one between two of them wouldn't show, and that functional and basis tend to bind more than ωB97M-V does."}], "lowest_complexes_found": [{"what": "the products' complex", "enthalpy_over_the_free_reactants_at_298_K_kJ_mol": {"ωB97M-V": -133.1, "PW6B95-D3(BJ)": -142.8, "PBE0-D3(BJ)": -146.3, "r²SCAN-D4": -150.9, "range": "17.8 kJ/mol, 12% of their mean size", "signs": "agree"}, "entropy_at_298_K_J_mol_K": -161.2, "parting": ["Ga–C 3.88 Å, order 0.00", "Al–H 1.75 Å, order 0.49"], "forming": ["Ga–H 1.75 Å, order 0.45", "Al–C 1.95 Å, order 1.05"], "other_bonds_between_the_two": ["Ga–Al 2.59 Å, order 0.35", "Ga–H 1.75 Å, order 0.45"], "charge_on_the_first_reactants_atoms_e": -0.04}, {"what": "the reactants' complex", "enthalpy_over_the_free_reactants_at_298_K_kJ_mol": {"ωB97M-V": -124.1, "PW6B95-D3(BJ)": -134.7, "PBE0-D3(BJ)": -137.6, "r²SCAN-D4": -141.2, "range": "17.1 kJ/mol, 13% of their mean size", "signs": "agree"}, "entropy_at_298_K_J_mol_K": -166.4, "parting": ["Ga–C 1.96 Å, order 1.03", "Al–H 1.73 Å, order 0.53"], "forming": ["Ga–H 1.78 Å, order 0.41", "Al–C 3.84 Å, order 0.00"], "other_bonds_between_the_two": ["Ga–Al 2.60 Å, order 0.34", "H–Al 1.73 Å, order 0.53"], "charge_on_the_first_reactants_atoms_e": 0.07}]}], "rates": {"no_saddle": "The methods enter only by the reaction's free energy, so their agreement says nothing of the rate's error.", "°C": [100, 200, 300, 400], "log10_rate_constant_cm3_per_molecule_and_s": {"ωB97M-V": [-9.4, -9.3, -9.3, -9.2], "PW6B95-D3(BJ)": [-9.4, -9.3, -9.3, -9.2], "PBE0-D3(BJ)": [-9.3, -9.3, -9.3, -9.2], "r²SCAN-D4": [-9.3, -9.3, -9.3, -9.2], "CCSD(T)": [-9.4, -9.3, -9.3, -9.2], "range": [0.1, 0.0, 0.0, 0.0]}, "ωB97M-V_log10_chance_per_collision": [0.0, 0.0, 0.0, 0.0], "ωB97M-V_limited_at_300_°C_by": "the reactants' meeting, so this is only a ceiling, and the need to line up can make the real rate far lower"}, "run_times": ["search over shapes, conformers and spins, with the learned potential OrbMol-v2, 4 runs (4 to 16 atoms): 13 to 64 s each on 4 vCPUs (AMD EPYC, Intel Xeon).", "ωB97X-D3(BJ) relaxations and vibrations, and single points in four functionals, in PySCF (16 atoms): 351 s on 8 vCPUs (AMD EPYC).", "ωB97X-D3(BJ) relaxations and vibrations, and single points in four functionals, in PySCF, 3 runs (4 to 10 atoms): 15 to 173 s each on 4 vCPUs (AMD EPYC).", "search for a reaction's path, with the learned potential OrbMol-v2 (20 atoms): 534 s on 16 vCPUs (AMD EPYC).", "ωB97X-D3(BJ) single points along a path, in PySCF (20 atoms): 235 s on 8 vCPUs (AMD EPYC).", "ωB97X-D3(BJ) relaxation of a complex, its vibrations, and single points in four functionals, in PySCF, 2 runs (20 atoms): 1,300 to 2,668 s each on 8 vCPUs (AMD EPYC, Intel Xeon).", "CCSD(T) in a triple-zeta basis, and MP2 in that and a quadruple-zeta one, in PySCF (16 atoms): 986 s on 16 vCPUs (AMD EPYC).", "CCSD(T) in a triple-zeta basis, and MP2 in that and a quadruple-zeta one, in PySCF, 2 runs (4 to 10 atoms): 7 to 125 s each on 4 vCPUs (AMD EPYC).", "CCSD(T) in a triple-zeta basis, and MP2 in that and a quadruple-zeta one, in PySCF (10 atoms): 222 s on 8 vCPUs (AMD EPYC)."]}